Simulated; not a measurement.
{"material": "Cmcm Hf₃AlN(010) on Fm-3m BaS(100)", "family": "metals on semiconductors and insulators", "design": {"substrate": "BaS", "film": "Hf3AlN", "fit": 1}, "method": "One abrupt interface between two stoichiometric slabs in vacuum, at 0 K, with the film strained to the substrate. Indices are on the axes of each space group's standard setting. Each crystal was relaxed beforehand in r²SCAN+rVV10 in VASP. The learned potential PET-MAD ranked its faces and endings, and with D3 chose the arrangement, and but for magnetic metals and some other magnets set the film's thinning and inner displacements and each slab's far face, which DFT holds as they are. r²SCAN+rVV10 in our DFT code (PAW, 480 eV, dipole correction) relaxed up to 6 Å on each side of the interface, and the same atoms of each slab alone, for up to three pairs of endings. The values are those of the pair with the highest work of separation less the cost of its two cuts, which is the potential's less what the bare slabs gain in DFT. Band edges are those of the unstrained bulk crystals in HSE06, plus any spin–orbit shift from r²SCAN in VASP, lined up by the atoms' potentials in each slab's middle, and followed to the interface along any field there.", "check_against_measurements": {"summary": "The barriers were compared with published measurements on 249 pairs, whatever face was measured and with a pair's two barriers related by its measured gap, and were 0.45 eV off for electrons and 0.53 for holes (root mean square), with the largest misses on wide gaps. Their differences between two substrates under one metal beat predicting none, though for electrons only narrowly without the gaps of over 5 eV, but those between two metals on one substrate didn't: they were 0.44 eV off against 0.38, though 70% of those measured at 0.2 eV or more had the right sign. The works were compared with those of 62 pairs, mostly from liquid drops on ceramics or glass and then raised by 28% (the median by which the solid metals' calculated surface energies exceed their liquids' measured surface tensions), and were 0.76 J/m² too high on average, most of all on nitrides, SiC and diamond, and their differences were worse than predicting none (1.04 against 0.54 J/m²). The dipole is unchecked. Where two metals' barriers were calculated to differ by 0.65 eV or more, the measured difference was typically a third of that, so a ranking of metals is the calculation's, and may not hold in real contacts. The 25 electron barriers that were calculated at 0.6 eV or less, with 1.5 eV or more for holes, were 0.5 eV too low on average. About a fifth of the library was added after this comparison: most of its magnets, ordered alloys and semimetals, every crystal of over 24 atoms, and those with Pr, Nd or a noble gas. Eleven electron barriers with those metals, seven of them Cr's, were then 0.77 eV off, or 0.43 without Cr on BN, which was 2.2 eV too low. Three more were stopped unfinished.", "properties": {"electron barrier": {"bar": "missed, with an error in a change of substrate of 0.63 eV, against a bar of 0.40 and 1.31 for predicting no change", "least_change_taken_as_resolved": "0.65 eV"}, "hole barrier": {"bar": "missed, with an error in a change of substrate of 0.80 eV, against a bar of 0.40 and 1.71 for predicting no change", "least_change_taken_as_resolved": "0.8 eV"}}, "failed": {"a barrier's change between two metals on one substrate": "an error of 0.44 eV, against a bar of 0.40 and 0.38 for predicting no change", "work of separation": "an error in a change of 1.04 J/m², against a bar of 0.45 and 0.54 for predicting no change"}}, "known_limit": "Against measurements of liquid metals on crystals with a gap, this method's works of separation did worse than predicting no change. They are those of ideal, clean faces, and can be many times the measured ones, above all on diamond, SiC and nitrides. Our DFT code often warns that a k-mesh, which is shifted off Γ, lacks the crystal's symmetry. For 107 bulk crystals with that warning, the HSE06 gaps were within 0.1 eV of VASP's. Its effect on the slabs is untested.", "warnings": ["Nothing tests how far the two crystals would react in time, or whether this interface could be grown. Other faces, endings or oxygen contents can give very different values."], "caution": "Some of these results are doubtful; see the notes after them.", "substrate": {"formula": "BaS", "space_group": "Fm-3m", "lattice_lengths_A": [6.388, 6.388, 6.388], "face": "(100)", "cells_in_the_ending": 1, "outer_planes_before_relaxing": "BaS, BaS at 3.2 Å", "on_the_relaxed_bare_face": "each element's outermost atom lies at a depth of 0.0 Å for Ba and 0.0 Å for S", "hse06_gap_eV": 3.07, "r2scan_rvv10_gap_without_spin_orbit_coupling_eV": 2.5, "spin_orbit_coupling_included": true, "bare_ionisation_energy_eV": 4.93, "bare_electron_affinity_eV": 1.87}, "film": {"formula": "Hf3AlN", "space_group": "Cmcm", "lattice_lengths_A": [3.295, 11.325, 8.834], "face": "(010)", "cells_in_the_ending": 1, "outer_planes_before_relaxing": "Hf₂, Hf at 1.0 Å, N₂ at 1.5 Å, Hf at 1.9 Å", "on_the_relaxed_bare_face": "each element's outermost atom lies at a depth of 0.0 Å for Hf, 1.2 Å for N and 4.1 Å for Al", "note": "The lattice lengths are the unstrained crystal's, and the bare levels the strained film's.", "bare_work_function_eV": 4.18}, "fit": "4 cells of Hf₃AlN(010) on 6 of BaS(100), with [001] along [011], in 122.4 Å² and 192 atoms; the film is strained by +2.8% and +2.3% in the plane and −1.6% along its normal", "values": {"electron_barrier_eV": 0.13, "hole_barrier_eV": 2.93, "work_of_separation_J_per_m2": 1.55, "shortest_distance_across_A": 2.59, "interface_dipole_eV": 2.18}, "standard_errors": {"electron_barrier_eV": 0.2, "hole_barrier_eV": 0.2, "interface_dipole_eV": 0.2}, "definitions": {"electron_barrier_eV": "The substrate's conduction edge less the Fermi level.", "hole_barrier_eV": "The Fermi level less the substrate's valence edge.", "work_of_separation_J_per_m2": "The energy to part the interface into two relaxed slabs, with the film still strained.", "shortest_distance_across_A": "The shortest distance between an atom of the substrate and one of the film.", "interface_dipole_eV": "How far joining raises the film's levels against the substrate's, from where a common vacuum level puts them.", "standard_errors": "Rough allowances for tied endings, a field in a slab, charge in r²SCAN's bands or a semimetal's gap on the k-mesh. They aren't statistical, and leave out the method's own error."}, "search": ["the learned potential PET-MAD, with D3's dispersion, relaxed 30 placings of 3 pairs of endings, and has a work of separation of 1.69 J/m² for this one", "BaS ends, before relaxing and in one cell of its face, in BaS, BaS at 3.2 Å", "Hf₃AlN ends, before relaxing and in one cell of its face, in Hf₂, Hf at 1.0 Å, N₂ at 1.5 Å, Hf at 1.9 Å"], "other_endings": ["in the same DFT with Hf₃AlN ending in Al₂, Hf₂ at 1.4 Å, Hf at 2.4 Å, N₂ at 2.9 Å, which ranks 0.34 J/m² behind: electron barrier 0.45 eV, hole barrier 2.62 eV, dipole +1.84 eV and work of separation 1.21 J/m², with a bare work function of 4.15 eV for Hf₃AlN and Al–S nearest across (its joined cell's furthest atom, of Al, moved 0.49 Å)", "in the same DFT with Hf₃AlN ending in Al, Hf₂ at 1.4 Å, Hf at 2.4 Å, N₂ at 2.9 Å (the cut goes through a plane of Al₂, and leaves it partly filled, with Al), which ranks 0.65 J/m² behind: electron barrier 1.34 eV, hole barrier 1.72 eV, dipole +1.66 eV and work of separation 0.80 J/m², with a bare work function of 4.87 eV for Hf₃AlN and Al–S nearest across (its joined cell's furthest atom, of Al, moved 0.49 Å)"], "bonding": "shortest distance across 2.59 Å (Hf–S, the film's atom first); contacts within 1.17 times their covalent radii and 0.7 Å of both atoms' shortest: Hf–S 6.5 per nm² at 2.59–2.74 Å, Hf–Ba 4.1 per nm² at 3.53–4.31 Å", "structure": {"cell_A": [[9.034, 0.0, 0.0], [0.0, 13.551, 0.0], [0.0, 0.0, 48.0]], "symbols": "Ba S Ba S Ba S Ba S Ba S Ba S Ba S Ba S Ba S Ba S Ba S Ba S Ba S Ba S Ba S Ba S Ba S Ba S Ba S Ba S Ba S Ba S Ba S Ba S Ba S Ba S Ba S Ba S Ba S Ba S Ba S Ba S Ba S Ba S Ba S Ba S Al Al Hf Hf Hf N N Hf Hf Hf Al Al Hf Hf Hf N N Hf Hf Hf Al Al Hf Hf Hf N N Hf Hf Hf Al Al Hf Hf Hf N N Hf Hf Hf Al Al Hf Hf Hf N N Hf Hf Hf Al Al Hf Hf Hf N N Hf Hf Hf Al Al Hf Hf Hf N N Hf Hf Hf Al Al Hf Hf Hf N N Hf Hf Hf Al Al Hf Hf Hf N N Hf Hf Hf Al Al Hf Hf Hf N N Hf Hf Hf Al Al Hf Hf Hf N N Hf Hf Hf Al Al Hf Hf Hf N N Hf Hf Hf", "substrate_atoms": 72, "positions_from_the_learned_potential_A": [[2.26, 2.26, 7.0], [0.0, 0.0, 7.01], [0.0, 0.0, 10.14], [2.26, 2.26, 10.13], [2.26, 2.26, 13.35], [0.0, 0.0, 13.35], [0.0, 0.0, 16.54], [2.26, 2.26, 16.54], [2.24, 2.26, 19.7], [9.03, 0.03, 19.83], [0.0, 13.47, 23.06], [2.43, 2.25, 23.54], [2.26, 6.78, 7.0], [0.0, 4.52, 7.01], [0.0, 4.52, 10.14], [2.26, 6.78, 10.13], [2.26, 6.78, 13.35], [-0.0, 4.52, 13.35], [-0.0, 4.52, 16.54], [2.26, 6.78, 16.54], [2.24, 6.78, 19.69], [9.03, 4.48, 19.83], [9.03, 4.59, 23.07], [2.32, 6.83, 22.93], [2.26, 11.29, 7.0], [0.0, 9.04, 7.01], [0.0, 9.04, 10.14], [2.26, 11.3, 10.13], [2.26, 11.29, 13.35], [-0.0, 9.03, 13.35], [-0.0, 9.03, 16.54], [2.26, 11.29, 16.54], [2.24, 11.28, 19.69], [9.03, 9.04, 19.71], [0.0, 9.03, 22.88], [2.32, 11.24, 22.94], [6.78, 2.26, 7.0], [4.52, 0.0, 7.01], [4.52, 0.0, 10.14], [6.78, 2.26, 10.13], [6.78, 2.26, 13.35], [4.52, -0.0, 13.35], [4.52, -0.0, 16.54], [6.78, 2.26, 16.54], [6.79, 2.26, 19.69], [4.52, 0.03, 19.74], [4.52, 13.44, 22.8], [6.61, 2.24, 23.54], [6.78, 6.78, 7.0], [4.52, 4.52, 7.01], [4.52, 4.52, 10.14], [6.78, 6.78, 10.13], [6.78, 6.78, 13.35], [4.52, 4.52, 13.35], [4.52, 4.52, 16.54], [6.78, 6.78, 16.54], [6.79, 6.78, 19.69], [4.52, 4.48, 19.74], [4.52, 4.62, 22.8], [6.71, 6.84, 22.93], [6.78, 11.29, 7.0], [4.52, 9.04, 7.01], [4.52, 9.04, 10.14], [6.78, 11.3, 10.13], [6.78, 11.29, 13.35], [4.52, 9.03, 13.35], [4.52, 9.03, 16.54], [6.78, 11.29, 16.54], [6.79, 11.28, 19.69], [4.52, 9.04, 19.68], [4.52, 9.03, 22.76], [6.71, 11.24, 22.94], [0.01, 5.63, 41.0], [4.52, 7.33, 40.82], [1.87, 7.33, 39.6], [7.18, 7.32, 39.59], [4.52, 5.63, 38.57], [2.25, 5.63, 38.18], [6.8, 5.63, 38.18], [0.01, 9.02, 37.66], [2.61, 7.33, 36.72], [6.44, 7.33, 36.72], [0.01, 7.33, 35.37], [4.53, 9.02, 35.37], [1.9, 5.63, 34.01], [7.15, 5.64, 34.01], [4.52, 7.33, 33.06], [2.27, 7.33, 32.58], [6.78, 7.32, 32.58], [0.01, 7.33, 32.1], [2.63, 9.03, 31.15], [6.42, 9.01, 31.15], [0.01, 5.68, 29.79], [4.53, 7.36, 29.75], [1.94, 7.34, 28.41], [7.1, 7.34, 28.4], [4.52, 5.65, 27.42], [2.3, 5.62, 26.98], [6.75, 5.62, 26.98], [0.01, 9.01, 26.57], [2.49, 7.25, 25.5], [6.55, 7.25, 25.5], [0.01, 9.02, 41.0], [4.52, 10.72, 40.82], [1.87, 10.71, 39.6], [7.18, 10.71, 39.59], [4.52, 9.02, 38.57], [2.25, 9.02, 38.18], [6.8, 9.02, 38.18], [0.01, 12.41, 37.66], [2.61, 10.71, 36.72], [6.44, 10.71, 36.72], [0.01, 10.72, 35.37], [4.53, 12.41, 35.37], [1.9, 9.02, 34.01], [7.15, 9.02, 34.01], [4.52, 10.71, 33.06], [2.27, 10.72, 32.58], [6.78, 10.71, 32.58], [0.01, 10.71, 32.1], [2.63, 12.42, 31.15], [6.42, 12.4, 31.15], [0.01, 9.02, 29.77], [4.53, 10.67, 29.75], [1.94, 10.7, 28.41], [7.1, 10.69, 28.41], [4.52, 9.01, 27.28], [2.28, 9.02, 26.9], [6.77, 9.02, 26.89], [0.0, 12.47, 26.65], [2.49, 10.78, 25.5], [6.55, 10.78, 25.5], [0.01, 12.41, 41.0], [4.52, 0.55, 40.82], [1.87, 0.55, 39.6], [7.18, 0.55, 39.59], [4.52, 12.41, 38.57], [2.25, 12.41, 38.18], [6.8, 12.41, 38.18], [0.01, 2.24, 37.66], [2.61, 0.55, 36.72], [6.44, 0.55, 36.72], [0.01, 0.55, 35.37], [4.53, 2.24, 35.37], [1.9, 12.41, 34.01], [7.15, 12.41, 34.01], [4.52, 0.55, 33.06], [2.27, 0.56, 32.58], [6.78, 0.55, 32.58], [0.01, 0.55, 32.1], [2.63, 2.25, 31.15], [6.42, 2.23, 31.15], [0.01, 12.36, 29.79], [4.53, 0.5, 29.83], [1.92, 0.53, 28.5], [7.13, 0.53, 28.5], [4.52, 12.39, 27.41], [2.29, 12.41, 26.98], [6.75, 12.41, 26.97], [0.01, 2.24, 26.75], [2.6, 0.64, 25.69], [6.44, 0.63, 25.69], [0.01, 2.24, 41.0], [4.52, 3.94, 40.82], [1.87, 3.94, 39.6], [7.18, 3.94, 39.59], [4.52, 2.24, 38.57], [2.25, 2.25, 38.18], [6.8, 2.24, 38.18], [0.01, 5.63, 37.66], [2.61, 3.94, 36.72], [6.44, 3.94, 36.72], [0.01, 3.94, 35.37], [4.53, 5.63, 35.37], [1.9, 2.24, 34.01], [7.15, 2.25, 34.01], [4.52, 3.94, 33.06], [2.27, 3.94, 32.58], [6.78, 3.94, 32.58], [0.01, 3.94, 32.1], [2.63, 5.64, 31.15], [6.42, 5.62, 31.15], [0.01, 2.24, 29.81], [4.53, 3.98, 29.83], [1.92, 3.96, 28.5], [7.13, 3.96, 28.5], [4.52, 2.24, 27.6], [2.31, 2.24, 27.07], [6.74, 2.24, 27.07], [0.0, 5.57, 26.64], [2.6, 3.86, 25.69], [6.44, 3.86, 25.69]], "relaxed_positions_A": [[2.26, 2.26, 7.0], [0.0, 0.0, 7.01], [0.0, 0.0, 10.14], [2.26, 2.26, 10.13], [2.26, 2.26, 13.35], [0.0, 0.0, 13.35], [0.0, 0.0, 16.54], [2.26, 2.26, 16.54], [2.24, 2.26, 19.71], [9.03, 0.03, 19.79], [0.0, 13.52, 23.02], [2.35, 2.25, 23.46], [2.26, 6.78, 7.0], [0.0, 4.52, 7.01], [0.0, 4.52, 10.14], [2.26, 6.78, 10.13], [2.26, 6.78, 13.35], [0.0, 4.52, 13.35], [0.0, 4.52, 16.54], [2.26, 6.78, 16.54], [2.24, 6.79, 19.74], [9.03, 4.49, 19.79], [9.04, 4.57, 23.02], [2.35, 6.71, 22.98], [2.26, 11.29, 7.0], [0.0, 9.04, 7.01], [0.0, 9.04, 10.14], [2.26, 11.3, 10.13], [2.26, 11.29, 13.35], [0.0, 9.03, 13.35], [0.0, 9.03, 16.54], [2.26, 11.29, 16.54], [2.24, 11.28, 19.74], [9.03, 9.04, 19.74], [0.0, 9.04, 23.0], [2.35, 11.38, 23.01], [6.78, 2.26, 7.0], [4.52, 0.0, 7.01], [4.52, 0.0, 10.14], [6.78, 2.26, 10.13], [6.78, 2.26, 13.35], [4.52, 0.0, 13.35], [4.52, 0.0, 16.54], [6.78, 2.26, 16.54], [6.8, 2.26, 19.71], [4.52, 0.02, 19.68], [4.52, 13.56, 22.71], [6.69, 2.25, 23.46], [6.78, 6.78, 7.0], [4.52, 4.52, 7.01], [4.52, 4.52, 10.14], [6.78, 6.78, 10.13], [6.78, 6.78, 13.35], [4.52, 4.52, 13.35], [4.52, 4.52, 16.54], [6.78, 6.78, 16.54], [6.8, 6.79, 19.74], [4.52, 4.49, 19.68], [4.52, 4.52, 22.72], [6.68, 6.72, 22.98], [6.78, 11.29, 7.0], [4.52, 9.04, 7.01], [4.52, 9.04, 10.14], [6.78, 11.3, 10.13], [6.78, 11.29, 13.35], [4.52, 9.03, 13.35], [4.52, 9.03, 16.54], [6.78, 11.29, 16.54], [6.8, 11.28, 19.74], [4.52, 9.04, 19.67], [4.52, 9.04, 22.77], [6.69, 11.38, 23.01], [0.0, 5.62, 40.92], [4.52, 7.32, 40.75], [1.86, 7.31, 39.52], [7.17, 7.31, 39.52], [4.52, 5.62, 38.5], [2.24, 5.62, 38.1], [6.79, 5.62, 38.1], [0.0, 9.01, 37.59], [2.61, 7.31, 36.65], [6.43, 7.31, 36.64], [0.0, 7.31, 35.29], [4.52, 9.0, 35.29], [1.9, 5.62, 33.94], [7.14, 5.62, 33.94], [4.52, 7.31, 32.98], [2.26, 7.32, 32.51], [6.78, 7.31, 32.5], [0.0, 7.31, 32.03], [2.62, 9.01, 31.07], [6.42, 9.0, 31.07], [0.0, 5.64, 29.71], [4.52, 7.32, 29.72], [1.93, 7.32, 28.38], [7.11, 7.32, 28.38], [4.52, 5.65, 27.41], [2.29, 5.63, 26.88], [6.74, 5.63, 26.88], [0.0, 9.01, 26.53], [2.54, 7.36, 25.48], [6.5, 7.36, 25.48], [0.0, 9.01, 40.92], [4.52, 10.7, 40.75], [1.86, 10.7, 39.52], [7.17, 10.7, 39.52], [4.52, 9.01, 38.5], [2.24, 9.01, 38.1], [6.79, 9.01, 38.1], [0.0, 12.39, 37.59], [2.61, 10.7, 36.65], [6.43, 10.7, 36.64], [0.0, 10.7, 35.29], [4.52, 12.39, 35.29], [1.9, 9.01, 33.94], [7.14, 9.01, 33.94], [4.52, 10.7, 32.98], [2.26, 10.71, 32.51], [6.78, 10.7, 32.5], [0.0, 10.7, 32.03], [2.62, 12.4, 31.07], [6.42, 12.38, 31.07], [0.0, 9.0, 29.71], [4.52, 10.69, 29.72], [1.92, 10.69, 28.38], [7.12, 10.69, 28.38], [4.52, 9.0, 27.39], [2.3, 9.01, 26.94], [6.74, 9.01, 26.94], [0.0, 12.42, 26.61], [2.54, 10.66, 25.49], [6.5, 10.66, 25.49], [0.0, 12.39, 40.92], [4.52, 0.54, 40.75], [1.86, 0.54, 39.52], [7.17, 0.54, 39.52], [4.52, 12.39, 38.5], [2.24, 12.4, 38.1], [6.79, 12.39, 38.1], [0.0, 2.23, 37.59], [2.61, 0.54, 36.65], [6.43, 0.54, 36.64], [0.0, 0.54, 35.29], [4.52, 2.23, 35.29], [1.9, 12.39, 33.94], [7.14, 12.4, 33.94], [4.52, 0.54, 32.98], [2.26, 0.54, 32.51], [6.78, 0.54, 32.5], [0.0, 0.54, 32.03], [2.62, 2.24, 31.07], [6.42, 2.22, 31.07], [0.0, 12.38, 29.71], [4.52, 0.51, 29.75], [1.93, 0.54, 28.41], [7.11, 0.54, 28.41], [4.52, 12.37, 27.41], [2.29, 12.38, 26.87], [6.75, 12.38, 26.87], [0.0, 2.23, 26.64], [2.62, 0.57, 25.62], [6.42, 0.57, 25.62], [0.0, 2.23, 40.92], [4.52, 3.93, 40.75], [1.86, 3.93, 39.52], [7.17, 3.92, 39.52], [4.52, 2.23, 38.5], [2.24, 2.23, 38.1], [6.79, 2.23, 38.1], [0.0, 5.62, 37.59], [2.61, 3.92, 36.65], [6.43, 3.92, 36.64], [0.0, 3.93, 35.29], [4.52, 5.62, 35.29], [1.9, 2.23, 33.94], [7.14, 2.24, 33.94], [4.52, 3.92, 32.98], [2.26, 3.93, 32.51], [6.78, 3.92, 32.5], [0.0, 3.93, 32.03], [2.62, 5.63, 31.07], [6.42, 5.61, 31.07], [0.0, 2.23, 29.72], [4.52, 3.95, 29.74], [1.92, 3.92, 28.42], [7.12, 3.92, 28.42], [4.52, 2.23, 27.49], [2.29, 2.23, 26.94], [6.75, 2.23, 26.94], [0.0, 5.6, 26.61], [2.61, 3.89, 25.62], [6.43, 3.89, 25.62]], "largest_force_eV_per_A": 0.022}, "notes_on_the_results": {"warnings": ["The Fermi level has reached r²SCAN's own conduction band, whose carriers hold it back, so the barriers are less sure. The edges are read just behind the relaxed atoms."]}, "run_times": ["structure search with the learned potential PET-MAD and D3 (192 atoms): 417 s on 16 vCPUs (AMD EPYC).", "r²SCAN+rVV10 potentials and edges of a bulk crystal in our DFT code (2 atoms): 5 s on 16 vCPUs (AMD EPYC).", "HSE06 band edges of a bulk crystal in our DFT code (2 atoms): 8 s on 16 vCPUs (AMD EPYC).", "r²SCAN+rVV10 relaxation of a slab in our DFT code, 7 runs (72 to 192 atoms): 49 to 1,703 s each on 16 vCPUs (AMD EPYC).", "r²SCAN+rVV10 single point of a slab in our DFT code, 3 runs (192 atoms): 549 to 755 s each on 60 vCPUs (AMD EPYC, Intel Xeon).", "r²SCAN+rVV10 single point of a slab in our DFT code, 4 runs (72 to 120 atoms): 157 to 514 s each on 16 vCPUs (AMD EPYC, Intel Xeon)."]}